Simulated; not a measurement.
{"formula": "BaCm(PO4)2", "space_group": "C2/c", "property": "Bader charges", "method": {"name": "r²SCAN, with Bader's analysis of the density", "program": "our DFT code", "known_error": "In our tests on over 100 crystals, our DFT code's and VASP's mean charges of an element differed by 0.01 e in the median, and by about 0.3 e at most, in perchlorates, where our DFT code's match a calculation with all the electrons."}, "notes": ["A Bader charge is not an oxidation state: in a salt it's usually smaller, and in an alloy it also counts how the atoms share the space.", "Our own script averages the atoms' charges, and gives any maximum of the density on a bond between two like atoms of a non-metal or metalloid to those atoms.", "Electrons between the atoms, as in an electride, count as an atom's unless the density has a maximum there.", "The values leave out spin–orbit coupling.", "The remaining notes are on the crystal's structure and ground state.", "Nearly all the compounds of Cm from which the hull is built are copies of like elements' compounds, so a missing competing phase is likelier than usual.", "A partly filled 5f shell has several states in r²SCAN, and a calculation can end in one that is up to 0.1 eV per atom above the lowest, with another gap and another ranking of the magnetic orders.", "The ground state's moments on curium are the spins alone, without the orbital moments that spin–orbit coupling brings. The real moments on curium, and their order, may be quite different, or they may vanish.", "r²SCAN can choose the wrong magnetic order in a metal."], "values": {"mean_charges_e": {"Ba": 1.73, "Cm": 2.41, "P": 3.87, "O": -1.49}, "mean_basin_volumes_Å3": {"Ba": 23.9, "Cm": 15.3, "P": 2.7, "O": 14.2}}, "structure": {"cell": {"a": 12.684, "b": 5.38, "c": 9.513, "beta": 102.41}, "sites": [["Ba", "4c", 0.25, 0.25, 0], ["Cm", "4e", 0, 0.1811, 0.25], ["P", "8f", 0.0898, 0.2655, 0.6098], ["O", "8f", 0.0292, 0.1906, 0.9096], ["O", "8f", 0.1127, 0.4798, 0.1822], ["O", "8f", 0.1248, 0.2785, 0.4645], ["O", "8f", 0.1521, 0.0549, 0.7037]], "relaxed_in": "r²SCAN", "starting_structure": "a guess, made by putting other elements into another crystal's structure, with its cell estimated from like compounds, by learned potentials and a fit to DFT's volumes"}, "ground_state": {"method": "r²SCAN", "program": "our DFT code", "energy_above_hull_meV_per_atom": 75, "magnetic_order": "ferromagnetic"}, "notes_on_the_results": {"notes": ["The remaining notes are on the crystal's structure and ground state.", "The ground state's Fermi level lies about 0.2 eV below a gap of about 3.5 eV, with 2 holes between them for every 24 atoms. r²SCAN puts the filled 5f levels of curium too high and the empty ones too low, which can close a gap, and then makes its magnetic order unreliable. Such salts are usually insulators, so the real crystal may well have a gap."]}, "run_times": {"this_property": ["Our DFT code, r²SCAN single point with Bader charges (24 atoms, 300 k-points, spin-polarised): 2.4 min on 16 vCPUs (Intel Xeon)."]}}